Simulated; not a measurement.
{"formula": "Li3PdGa3O8", "space_group": "R-3m", "property": "Bader charges", "method": {"name": "r²SCAN, with Bader's analysis of the density", "program": "our DFT code", "known_error": "In our tests on over 100 crystals, our DFT code's and VASP's mean charges of an element differed by 0.01 e in the median, and by about 0.3 e at most, in perchlorates, where our DFT code's match a calculation with all the electrons."}, "notes": ["Sites are numbered by element in the order of the structure's list, and are given only where an element's atoms differ by 0.05 e or more.", "A Bader charge is not an oxidation state: in a salt it's usually smaller, and in an alloy it also counts how the atoms share the space.", "Our own script averages the atoms' charges, and gives any maximum of the density on a bond between two like atoms of a non-metal or metalloid to those atoms.", "The remaining notes are on the crystal's structure and ground state.", "In our tests on compounds of Rh, Ir, Pd, Pt or Au with oxygen or a halogen, the gap in r²SCAN was typically 30 to 50% narrower than HSE06's, which may itself be too wide."], "values": {"mean_charges_e": {"Li": 0.91, "Pd": 1.41, "Ga": 1.96, "O": -1.25}, "charges_of_unlike_sites_e": {"O1": -1.43, "O2": -1.19}, "mean_basin_volumes_Å3": {"Li": 3.1, "Pd": 10.4, "Ga": 7.0, "O": 12.9}}, "structure": {"cell": {"a": 5.877, "c": 14.457}, "sites": [["Li", "9d", 0.5, 0, 0.5], ["Pd", "3a", 0, 0, 0], ["Ga", "9e", 0.5, 0, 0], ["O", "6c", 0, 0, 0.2589], ["O", "18h", 0.1658, 0.8342, 0.0728]], "relaxed_in": "r²SCAN", "starting_structure": "a guess, made by putting other elements into a known structure and scaling its cell"}, "ground_state": {"method": "r²SCAN", "program": "our DFT code", "energy_above_hull_meV_per_atom": 45, "magnetic_order": "none"}, "run_times": {"this_property": ["Our DFT code, r²SCAN single point with Bader charges (15 atoms, 320 k-points): 29 s on 4 vCPUs (Intel Xeon)."]}}